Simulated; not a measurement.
{"material": "Fm-3m Co₂MnGe(100) on P4/nmm LaSF(001)", "family": "metals on semiconductors and insulators", "design": {"substrate": "LaSF", "film": "Co2MnGe", "fit": 1}, "method": "One abrupt interface between two stoichiometric slabs in vacuum, at 0 K, with the film strained to the substrate. Indices are on the axes of each space group's standard setting. Each crystal was relaxed beforehand in r²SCAN+rVV10 in VASP. The learned potential PET-MAD ranked its faces and endings, and with D3 chose the arrangement, and but for magnetic metals and some other magnets set the film's thinning and inner displacements and each slab's far face, which DFT holds as they are. r²SCAN+rVV10 in our DFT code (PAW, 480 eV, dipole correction) relaxed up to 6 Å on each side of the interface, and the same atoms of each slab alone, for up to three pairs of endings. The values are those of the pair with the highest work of separation less the cost of its two cuts, which is the potential's less what the bare slabs gain in DFT. Band edges are those of the unstrained bulk crystals in HSE06, plus any spin–orbit shift from r²SCAN in VASP, lined up by the atoms' potentials in each slab's middle, and followed to the interface along any field there.", "check_against_measurements": {"summary": "The barriers were compared with published measurements on 249 pairs, whatever face was measured and with a pair's two barriers related by its measured gap, and were 0.45 eV off for electrons and 0.53 for holes (root mean square), with the largest misses on wide gaps. Their differences between two substrates under one metal beat predicting none, though for electrons only narrowly without the gaps of over 5 eV, but those between two metals on one substrate didn't: they were 0.44 eV off against 0.38, though 70% of those measured at 0.2 eV or more had the right sign. The works were compared with those of 62 pairs, mostly from liquid drops on ceramics or glass and then raised by 28% (the median by which the solid metals' calculated surface energies exceed their liquids' measured surface tensions), and were 0.76 J/m² too high on average, most of all on nitrides, SiC and diamond, and their differences were worse than predicting none (1.04 against 0.54 J/m²). The dipole is unchecked. Where two metals' barriers were calculated to differ by 0.65 eV or more, the measured difference was typically a third of that, so a ranking of metals is the calculation's, and may not hold in real contacts. The 25 electron barriers that were calculated at 0.6 eV or less, with 1.5 eV or more for holes, were 0.5 eV too low on average. About a fifth of the library was added after this comparison: most of its magnets, ordered alloys and semimetals, every crystal of over 24 atoms, and those with Pr, Nd or a noble gas. Eleven electron barriers with those metals, seven of them Cr's, were then 0.77 eV off, or 0.43 without Cr on BN, which was 2.2 eV too low. Three more were stopped unfinished.", "properties": {"electron barrier": {"bar": "missed, with an error in a change of substrate of 0.63 eV, against a bar of 0.40 and 1.31 for predicting no change", "least_change_taken_as_resolved": "0.65 eV"}, "hole barrier": {"bar": "missed, with an error in a change of substrate of 0.80 eV, against a bar of 0.40 and 1.71 for predicting no change", "least_change_taken_as_resolved": "0.8 eV"}}, "failed": {"a barrier's change between two metals on one substrate": "an error of 0.44 eV, against a bar of 0.40 and 0.38 for predicting no change", "work of separation": "an error in a change of 1.04 J/m², against a bar of 0.45 and 0.54 for predicting no change"}}, "known_limit": "Against measurements of liquid metals on crystals with a gap, this method's works of separation did worse than predicting no change. They are those of ideal, clean faces, and can be many times the measured ones, above all on diamond, SiC and nitrides.", "warnings": ["r²SCAN often makes a magnetic metal's moments too large, as it may Co₂MnGe's.", "Nothing tests how far the two crystals would react in time, or whether this interface could be grown. Other faces, endings or oxygen contents can give very different values."], "caution": "Some of these results are doubtful; see the notes after them.", "substrate": {"formula": "LaSF", "space_group": "P4/nmm", "lattice_lengths_A": [4.039, 4.039, 6.932], "face": "(001)", "cells_in_the_ending": 1, "outer_planes_before_relaxing": "S, La at 0.8 Å, F₂ at 2.4 Å", "on_the_relaxed_bare_face": "each element's outermost atom lies at a depth of 0.0 Å for S, 0.9 Å for La and 2.5 Å for F", "hse06_gap_eV": 2.35, "r2scan_rvv10_gap_without_spin_orbit_coupling_eV": 1.82, "spin_orbit_coupling_included": true, "bare_ionisation_energy_eV": 7.01, "bare_electron_affinity_eV": 4.66}, "film": {"formula": "Co2MnGe", "space_group": "Fm-3m", "lattice_lengths_A": [5.669, 5.669, 5.669], "face": "(100)", "cells_in_the_ending": 1, "outer_planes_before_relaxing": "Co₂, MnGe at 1.4 Å, Co₂ at 2.8 Å", "on_the_relaxed_bare_face": "each element's outermost atom lies at a depth of 0.0 Å for Co, 1.5 Å for Ge and 1.5 Å for Mn", "note": "The lattice lengths are the unstrained crystal's, and the bare levels the strained film's.", "bare_work_function_eV": 4.3}, "fit": "1 cell of Co₂MnGe(100) on 1 of LaSF(001), with [01-1] along [100], in 16.3 Å² and 38 atoms; the film is strained by +0.7% and +0.7% in the plane and −0.8% along its normal", "values": {"electron_barrier_eV": -0.08, "hole_barrier_eV": 2.43, "work_of_separation_J_per_m2": 2.51, "shortest_distance_across_A": 2.31, "interface_dipole_eV": -0.28}, "standard_errors": {"work_of_separation_J_per_m2": 0.52, "electron_barrier_eV": 0.2, "hole_barrier_eV": 0.2, "interface_dipole_eV": 0.35, "shortest_distance_across_A": 0.03}, "definitions": {"electron_barrier_eV": "The substrate's conduction edge less the Fermi level.", "hole_barrier_eV": "The Fermi level less the substrate's valence edge.", "work_of_separation_J_per_m2": "The energy to part the interface into two relaxed slabs, with the film still strained.", "shortest_distance_across_A": "The shortest distance between an atom of the substrate and one of the film.", "interface_dipole_eV": "How far joining raises the film's levels against the substrate's, from where a common vacuum level puts them.", "standard_errors": "Rough allowances for tied endings, a field in a slab, charge in r²SCAN's bands or a semimetal's gap on the k-mesh. They aren't statistical, and leave out the method's own error."}, "search": ["the learned potential PET-MAD, with D3's dispersion, relaxed 32 placings of 2 pairs of endings, and has a work of separation of 2.17 J/m² for this one", "LaSF ends, before relaxing and in one cell of its face, in S, La at 0.8 Å, F₂ at 2.4 Å", "Co₂MnGe ends, before relaxing and in one cell of its face, in Co₂, MnGe at 1.4 Å, Co₂ at 2.8 Å", "the potential has no spin, and was given Ni in place of Co and Cr in place of Mn", "in the search, magnetic Co₂MnGe kept its bulk's structure throughout"], "other_endings": ["in the same DFT with Co₂MnGe ending in MnGe, Co₂ at 1.4 Å, MnGe at 2.8 Å, which ranks 1.07 J/m² behind: electron barrier 0.01 eV, hole barrier 2.34 eV, dipole −0.86 eV and work of separation 1.48 J/m², with a bare work function of 3.81 eV for Co₂MnGe and Mn–S nearest across (its joined cell's furthest atom, of Mn, moved 0.16 Å; less sure, for charge in r²SCAN's own bands)", "another pair of endings ties with the first, in this ranking or in the potential's alone, so its values could have come first"], "bonding": "shortest distance across 2.31 Å (Co–S, the film's atom first); contacts within 1.17 times their covalent radii and 0.7 Å of both atoms' shortest: Co–S 24.5 per nm² at 2.31 Å, Mn–S 6.1 per nm² at 2.59 Å, Ge–La 6.1 per nm² at 3.75 Å", "magnetism": ["bulk Co₂MnGe is ferromagnetic, with 1.0 µB on Co and 3.2 µB on Mn and 5.0 µB for each formula unit, which came lowest from 10 collinear starts in VASP's r²SCAN before it was relaxed, by 159 meV for each magnetic atom; longer and non-collinear orders weren't tried, and the real crystal's may differ", "in our DFT code's spheres, which differ from VASP's, its magnetic atoms nearest the interface have 1.0 µB on Co, against 1.9 µB on Co at the bare face; inside the slab they have 3.2 µB on Mn and 1.0 µB on Co", "with spins started as in the bulk, the joined cell has 26.5 µB, and its parts 28.7"], "moments_of_the_structures_atoms_bohr_magnetons": [-0.0, 0.0, 0.0, 0.0, 0.0, -0.0, 0.0, 0.0, 0.0, 0.0, 0.0, 0.0, -0.0, -0.0, -0.0, -0.0, -0.09, 0.03, 3.8, -0.04, 1.25, 1.25, 3.17, -0.05, 1.08, 1.08, 3.15, -0.05, 1.05, 1.05, 3.24, -0.04, 1.12, 1.12, 3.18, -0.04, 1.03, 1.03], "structure": {"cell_A": [[4.039, 0.0, 0.0], [0.0, 4.039, 0.0], [0.0, 0.0, 46.08]], "symbols": "S La F F La S S La F F La S S La F F La S Mn Ge Co Co Mn Ge Co Co Mn Ge Co Co Mn Ge Co Co Mn Ge Co Co", "substrate_atoms": 18, "positions_from_the_learned_potential_A": [[2.02, 0.0, 6.58], [0.0, 2.01, 7.47], [0.01, 4.03, 9.09], [2.02, 2.02, 9.09], [2.02, 4.04, 10.7], [0.0, 2.02, 11.52], [2.02, 0.0, 13.63], [0.0, 2.02, 14.45], [0.0, 0.0, 16.04], [2.02, 2.02, 16.04], [2.02, 0.0, 17.63], [0.0, 2.02, 18.45], [2.02, 0.0, 20.56], [0.0, 2.02, 21.3], [0.01, 0.0, 23.03], [2.02, 2.02, 23.02], [2.03, 0.0, 24.5], [0.01, 2.03, 25.67], [0.02, 2.05, 39.5], [2.04, 0.03, 39.5], [2.04, 2.05, 38.09], [0.02, 0.03, 38.09], [2.04, 0.03, 36.69], [0.02, 2.05, 36.69], [0.02, 0.03, 35.28], [2.04, 2.05, 35.28], [0.02, 2.05, 33.88], [2.04, 0.03, 33.88], [2.04, 2.05, 32.47], [0.02, 0.03, 32.47], [2.04, 0.03, 31.07], [0.02, 2.05, 31.07], [0.02, 0.03, 29.66], [2.04, 2.05, 29.66], [0.02, 2.05, 28.26], [2.04, 0.03, 28.26], [2.04, 2.05, 26.85], [0.02, 0.03, 26.85]], "relaxed_positions_A": [[2.02, 0.0, 6.58], [0.0, 2.01, 7.47], [0.01, 4.03, 9.09], [2.02, 2.02, 9.09], [2.02, 4.04, 10.7], [0.0, 2.02, 11.52], [2.02, 0.0, 13.63], [0.0, 2.02, 14.45], [0.0, 0.0, 16.04], [2.02, 2.02, 16.04], [2.02, 0.0, 17.63], [0.0, 2.02, 18.45], [2.02, 0.0, 20.56], [0.0, 2.02, 21.37], [0.0, 0.0, 22.98], [2.02, 2.02, 22.99], [2.02, 0.0, 24.56], [0.0, 2.02, 25.74], [0.0, 2.02, 39.57], [2.02, 0.01, 39.57], [2.02, 2.02, 38.16], [0.0, 0.01, 38.16], [2.02, 0.01, 36.76], [0.0, 2.02, 36.76], [0.0, 0.01, 35.35], [2.02, 2.02, 35.35], [0.0, 2.02, 33.95], [2.02, 0.01, 33.95], [2.02, 2.02, 32.54], [0.0, 0.01, 32.54], [2.02, 0.01, 31.12], [0.0, 2.02, 31.13], [0.0, 0.0, 29.71], [2.02, 2.02, 29.71], [0.0, 2.02, 28.34], [2.02, 0.0, 28.31], [2.02, 2.02, 26.86], [0.0, 0.0, 26.86]], "largest_force_eV_per_A": 0.041}, "notes_on_the_results": {"warnings": ["The Fermi level has reached r²SCAN's own conduction band, whose carriers hold it back, so the barriers are less sure. The edges are read just behind the relaxed atoms.", "A negative barrier's size isn't reliable, since the edges were corrected after the charge had settled, and the k-mesh misses the band's extremum. It means that there is little or no barrier, and that the other is about the gap."]}, "run_times": ["structure search with the learned potential PET-MAD and D3 (38 atoms): 75 s on 16 vCPUs (AMD EPYC).", "r²SCAN+rVV10 potentials and edges of a bulk crystal in our DFT code (6 atoms): 9 s on 16 vCPUs (Intel Xeon).", "HSE06 band edges of a bulk crystal in our DFT code (6 atoms): 19 s on 16 vCPUs (Intel Xeon).", "r²SCAN+rVV10 relaxation of a slab in our DFT code, 5 runs (18 to 38 atoms): 17 to 465 s each on 16 vCPUs (AMD EPYC, Intel Xeon).", "r²SCAN+rVV10 single point of a slab in our DFT code, 5 runs (18 to 38 atoms): 22 to 255 s each on 16 vCPUs (AMD EPYC, Intel Xeon)."]}